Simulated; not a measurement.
{"fragment": "SiH3SiHSiH3", "formula": "Si3H7", "covered_by": "PF3*, about 4 a nm²", "face": "tetragonal MoSi₂(112)", "about": "Part of a network of reactions for the thermal atomic layer deposition of MoSi2 on itself. The slab was cut from the crystal at rev-vdW-DF2's lattice (a = 3.215, c = 7.867 Å), and is 8.3 Å thick, with its lowest 57% of atoms held and Si outermost. In rev-vdW-DF2 it had the lowest surface energy of 19 endings of 9 low-index faces that aren't polar, each in its smallest cell, at chemical potentials midway between those of the film's equilibria with its two neighbouring solids. In rev-vdW-DF2's tests of this slab with Cl, CO and an adatom, a finer k-mesh than the energies' moved an energy of adsorption by up to 0.02 eV (1.8%), a wider cell (where the site was the same) by 0.03 eV (2.3%), and more held layers by 0.09 eV (7.4%), where the percentages are of those energies' mean size. Its outer atoms shift off their symmetric places, in patterns that lie within 0.02 eV a cell of one another. The film is taken to be this form of the crystal, though it may grow in another, or be amorphous.", "method": "Plane-wave PAW DFT. rev-vdW-DF2 made the structures and vibrations, from starts that learned potentials proposed, and r²SCAN+rVV10, optB88-vdW and RPBE are single points on those structures. optB88-vdW is close kin to rev-vdW-DF2, so their agreement shows little. RPBE has no dispersion, so it binds large fragments too weakly, to the slab and to each other. A star marks what is adsorbed. Energies are electronic, with no zero-point energy unless they say so. PET-MAD ran with D3 dispersion.", "no_result": "In DFT no start left it on the surface with the layer and the slab whole, and with no bond to a spectator that would count here as another species. That doesn't show that it can't bind.", "run_times": ["a search for a fragment's layers with the learned potential PET-MAD (112 atoms): 2,084 s on 16 vCPUs (AMD EPYC).", "anneals by molecular dynamics, and relaxations with a learned potential, and not DFT (104 atoms): 115 s on one shared H100.", "relaxations with a learned potential, and not DFT, 2 runs (104 to 114 atoms): 2 s each on one shared H100.", "rev-vdW-DF2 relaxation of a slab, 9 runs (104 to 114 atoms): 227 to 1,934 s each on 16 vCPUs (AMD EPYC, Intel Xeon).", "rev-vdW-DF2 single point on a slab, with a search for lower electronic states, 3 runs (104 atoms): 51 to 736 s each on 16 vCPUs (AMD EPYC, Intel Xeon).", "a search for a fragment's poses with the learned potential PET-MAD (94 atoms): 587 s on 16 vCPUs (AMD EPYC).", "a search for a fragment's poses among spectators with the learned potential PET-MAD (114 atoms): 733 s on 16 vCPUs (AMD EPYC).", "r²SCAN+rVV10 single point on a slab, with a search for lower electronic states (104 atoms): 345 s on 16 vCPUs (Intel Xeon).", "optB88-vdW single point on a slab, with a search for lower electronic states (104 atoms): 58 s on 16 vCPUs (AMD EPYC).", "RPBE single point on a slab, with a search for lower electronic states (104 atoms): 65 s on 16 vCPUs (Intel Xeon)."]}